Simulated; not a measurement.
{"title": "Electromigration barriers: the Co interstitial in CoSi", "crystal": {"formula": "CoSi", "structure": "B20", "space group": "P2_13 (198)", "r²SCAN conventional cell's edges in Å, and its angles": [4.382, 4.382, 4.382, 90.0, 90.0, 90.0]}, "method": "Plane-wave PAW DFT in our DFT code, in a periodic cell of 128 sites, at the perfect crystal's lattice at 0 K, with no spin–orbit coupling or zero-point energy. The learned potential PET-MAD proposed the starting structures, and gives none of the values. Structures and vibrations are r²SCAN's, with collinear spin in a defect's cell, started on its Co, with 0.25 eV of Gaussian smearing and k-points about 0.25 Å⁻¹ apart. Energies are single points on an interpolated mesh that is three times as fine, extrapolated from 0.15 eV of smearing to none, each with a search for lower electronic and magnetic states at 0.36 Å⁻¹. PBEsol and RPBE take those structures, scaled to their own volumes of the crystal. The smooth cutoff's middle is 510 eV in r²SCAN and 390 eV in the others. Each energy is corrected to zero pressure, by r²SCAN's stress and bulk modulus.", "lab_check": "This method missed its lab check. The main method differed from the measured values of 12 energies of vacancies' formation and migration by 12% on average; 5 elements' activation energies of self-diffusion by 3% on average; 5 elements' diffusion coefficients at high temperatures by a factor of 6.9 on average (all too low); 7 tracers' activation energies in compounds by 27% on average (5 too high); and 4 tracers' diffusion coefficients in compounds by a factor of 110 on average (all too low). Those are in Al, Co, Cu, Mo, MoSi2, Ni2Si, Ni3Al, NiAl, TiAl and W, and we found no firm value for Ru, Rh or Ir. Only the compounds' tracers were outside our limits. Compounds were taken as exactly stoichiometric, though a slight excess of one element can move their energies by more than these misses.", "our_tests": "In r²SCAN, in five or six crystals of high symmetry, cells of over twice the size moved 24 single defects' formation energies by 2% on average (0.13 eV at most), and 10 vacancies' barriers by 2% (0.08 eV). One of those cells' 9 searches for an interstitial missed its lowest form, by 0.2 eV. Denser k-points moved such energies by under 1% on average, and prefactors by up to threefold. A second search, on another potential, repeated 20 of 20 defects' barriers, and VASP's single points differed on 13 by under 1% on average (0.04 eV at most). A search can still miss a lower form or route. ", "about": "As this defect travels it carries 1 Co atom with it. A migration barrier is the highest saddle of the lowest route found on which the defect advances without end, over the lowest form that has the same atoms, which needn't lie on that route. How much it carries depends on its number too, so the activation energy adds its formation energy, with atoms taken from or given to the bulk. That is an effective energy at 300 °C, with the chemical potentials that the bulk's single defects set at the exact composition. Rates are from classical harmonic transition-state theory, with the forms in equilibrium with each other, and are poor for barriers under about 0.15 eV. All methods use r²SCAN's vibrations of all the free atoms, in which any mode under 1.0 THz counts as that, but for a saddle's unstable one. Diffusion is that of a walk on the listed hops. A hop with no prefactor of its own takes that of r²SCAN's limiting one, and a form with no vibrations of its own takes the entropy of r²SCAN's lowest. The walk's count of parallel paths can be threefold off. The temperatures stand for a working chip, an accelerated test and the hottest step in making its wiring, at zero pressure. The current's force isn't calculated here. Lengths are in Å, volumes in Å³, charges in e and moments in μB. Bader charges are rough, and are left out where the program found their basins unstable.", "search": {"about": "The potential tried the extra atom's hops, alone and in exchange with a neighbour. The defect could have at most two further misplaced atoms or empty sites, within about 5 Å. It sought no saddle over 7 eV. r²SCAN screened the likely hops by single points, and refined the lowest routes by climbing-image elastic bands.", "on the potential": {"forms": 2, "elastic bands": 221}, "in r²SCAN": {"single points": 5, "relaxations": 2, "elastic bands": 1}}, "effective formation energy of its lowest form, eV": {"r²SCAN": 4.47, "PBEsol": 4.53, "RPBE": 4.06, "spread": "0.47 eV, or 11% of their mean size"}, "supercell": [[8.7646, 8.7646, 0.0], [8.7646, 0.0, 8.7646], [8.7646, -8.7646, 0.0]], "perfect crystal, in r²SCAN": {"Si": {"mean Bader charge": 0.53, "mean Bader volume": 10.1}, "Co": {"mean Bader charge": -0.53, "mean Bader volume": 11.0}}, "forms, with energies over each method's lowest": [{"form": 1, "energy, eV": {"r²SCAN": 0.0, "PBEsol": 0.0, "RPBE": 0.0}, "in r²SCAN": {"parts": [{"part": "Co interstitial", "neighbours": {"Si": "3 at 2.00", "Co": "1 at 2.13, 3 at 2.40"}, "Bader charge": -1.71, "Bader volume": 12.7, "moment": 0.84}], "structure": {"elements, in order": "Si64Co65", "positions": [[2.8799, 0.6717, 1.5026], [18.2062, 1.4648, 2.8361], [10.2538, -5.8974, 0.6514], [8.0781, -0.6806, 3.6949], [7.2542, -3.6951, 1.5047], [13.8339, 5.8934, 2.8816], [5.8919, -1.5058, 0.6932], [8.1151, 3.6863, 3.7009], [7.2666, 0.6815, 1.5057], [5.0775, 1.4898, 2.8598], [5.9181, 2.8709, 0.6514], [16.8476, -5.0695, 8.0761], [7.2637, 0.6818, 5.8882], [22.6678, 1.4349, 7.3295], [14.6769, -5.8852, 5.0638], [16.8321, -0.708, 3.6874], [7.2815, 5.0772, 1.494], [13.8734, -2.8361, 2.868], [14.6557, -1.5119, 0.6894], [12.4708, -0.6514, 3.6803], [11.6104, -3.6796, 1.4628], [9.4453, -2.8718, 2.8719], [10.2685, -1.5048, 0.6806], [12.4672, -0.6514, 8.1093], [11.586, -3.3148, 6.1272], [18.1742, 5.8965, 7.2999], [10.2528, -1.463, 5.0369], [12.4604, 3.7001, 3.6977], [11.6429, 0.6885, 1.5094], [9.4551, 1.5042, 2.8712], [10.2754, 2.8799, 0.6772], [12.4559, 3.7058, 8.0532], [11.6322, 0.7114, 5.8823], [9.4494, 1.5009, 7.2486], [10.2712, 2.8776, 5.0644], [12.4581, 8.0875, 3.7019], [11.6519, 5.0637, 1.5416], [9.4535, 5.8846, 2.88], [10.2609, 7.2706, 0.708], [21.2264, -0.6903, 8.0827], [11.638, 5.0669, 5.8869], [18.2093, -2.8817, 7.2604], [19.0391, -1.5416, 5.0783], [16.8439, -0.6932, 8.0831], [16.0154, -3.7019, 5.8846], [13.8482, -2.8599, 7.2688], [14.6665, -1.5026, 5.0712], [16.8009, 3.7277, 3.6796], [16.0276, 0.6823, 1.5118], [13.8371, 1.5159, 2.8759], [14.6563, 2.8763, 0.6903], [16.8407, 3.6934, 8.0929], [15.9895, 0.6553, 5.8937], [13.8282, 1.5099, 7.2548], [14.6267, 2.8822, 5.0588], [16.85, 8.0751, 8.0822], [15.9894, 5.0843, 5.8973], [13.8221, 5.8887, 7.2636], [14.6495, 7.2552, 5.0694], [21.2232, 3.701, 8.1034], [20.4017, 0.6615, 5.885], [18.1979, 1.4958, 7.2747], [18.6532, 2.6373, 5.0128], [12.7008, -5.0127, 3.315], [9.404, -8.1335, 0.6318], [10.256, -5.0439, 2.7715], [12.5129, -5.9786, 1.426], [11.6102, -7.2103, 3.7317], [5.0237, -3.7358, 0.6477], [5.943, -0.6423, 2.8345], [8.1249, -1.5515, 1.5514], [7.2101, -2.8227, 3.7424], [5.0403, 0.6426, 0.6391], [14.7974, -5.0312, 2.7842], [8.1426, 2.8201, 1.5445], [7.2211, 1.5498, 3.7356], [13.8004, -8.1388, 5.0051], [14.7124, -5.0051, 7.2269], [16.8918, -5.9373, 5.9319], [16.0028, -7.2204, 8.1403], [13.789, -3.749, 0.6424], [14.7069, -0.6319, 2.8305], [16.8905, -1.5525, 1.5524], [15.9834, -2.835, 3.7445], [9.3963, -3.7425, 0.6366], [10.3159, -0.6367, 2.8228], [12.5127, -1.5421, 1.542], [11.6176, -2.7715, 3.6824], [9.3446, -3.6823, 5.044], [10.3225, -0.6425, 7.2155], [12.5521, -1.4259, 5.9393], [11.6047, -2.7843, 8.2239], [9.408, 0.6304, 0.6422], [10.3183, 3.7387, 2.8303], [12.5107, 2.8327, 1.5536], [11.5949, 1.5616, 3.7356], [9.4021, 0.6502, 5.0182], [19.0738, -5.0215, 7.2029], [12.5033, 2.8348, 5.9297], [11.5827, 1.5413, 8.1068], [9.4084, 5.0201, 0.6453], [19.0825, -0.6454, 2.8349], [3.7533, -1.5445, 1.5691], [11.5994, 5.9343, 3.7448], [18.1684, -3.7449, 5.0259], [19.0738, -0.6478, 7.2148], [21.27, -1.5536, 5.9373], [20.3564, -2.8287, 8.1143], [13.7838, -3.732, 5.0373], [14.6954, -0.6391, 7.2316], [16.8827, -1.5691, 5.9444], [15.9804, -2.8346, 8.1342], [13.7939, 0.6242, 0.6647], [14.6878, 3.7463, 2.8287], [8.1156, -5.9393, 1.5421], [15.9805, 1.5491, 3.7489], [13.7968, 0.6578, 5.0091], [14.6803, 3.7554, 7.2233], [16.7641, 2.8251, 5.9785], [15.9772, 1.533, 8.122], [13.7765, 5.0289, 5.0214], [23.4785, -0.6648, 7.2204], [8.1155, -1.5421, 5.9393], [15.97, 5.934, 8.1334], [18.1224, 0.5406, 5.0312], [19.0701, 3.7274, 7.2101], [12.6632, -6.0896, 6.09], [20.3432, 1.5378, 8.1387], [11.4331, -4.8595, 4.8596]]}}}], "hops, with energies likewise": [{"hop": 1, "from form": 1, "to form": 1, "moves": ["Co goes 2.69 Å along about ⟨211⟩", "Si goes 0.78 Å"], "saddle, eV": {"r²SCAN": 1.39, "PBEsol": 1.29, "RPBE": 1.22}, "r²SCAN Vineyard prefactor from form 1, THz": 23.0}], "directions": {"in any direction": {"the hops in one period of r²SCAN's route, each in some orientation and sense": [1, 1], "limiting hop": {"r²SCAN": 1, "PBEsol": 1, "RPBE": 1}, "migration barrier, eV": {"r²SCAN": 1.39, "PBEsol": 1.29, "RPBE": 1.22, "spread": "0.17 eV, or 13% of their mean size"}, "activation energy, with its formation, eV": {"r²SCAN": 5.86, "PBEsol": 5.82, "RPBE": 5.28, "spread": "0.58 eV, or 10% of their mean size"}, "r²SCAN migration volume": 0.9, "rates": {"r²SCAN unstable mode, i THz": 2.6, "r²SCAN Vineyard prefactor from form 1, in the fixed cell, THz": 23.0, "prefactor with thermal expansion, as used, THz": 39.0, "log10 of the passages over one such saddle each way, per second, over the number of defects in the lowest form": {"100 °C": {"r²SCAN": -5.2, "PBEsol": -3.8, "RPBE": -2.9, "spread": 2.3}, "300 °C": {"r²SCAN": 1.4, "PBEsol": 2.3, "RPBE": 2.9, "spread": 1.5}, "400 °C": {"r²SCAN": 3.2, "PBEsol": 4.0, "RPBE": 4.5, "spread": 1.3}}}, "log10 of the defect's own diffusion coefficient at 300 °C, in cm²/s": {"r²SCAN": -13.8, "PBEsol": -12.9, "RPBE": -12.3}, "limiting saddle, in r²SCAN": {"moving atoms": [{"element": "Co", "off the straight line": 0.21, "neighbours": {"Si": "1 at 1.99, 1 at 2.18, 1 at 2.35, 1 at 2.53", "Co": "1 at 2.13, 1 at 2.20, 2 at 2.50"}, "moment": 1.04}, {"element": "Si", "off the straight line": 0.8, "neighbours": {"Co": "1 at 1.99, 1 at 2.13, 1 at 2.14, 1 at 2.22, 1 at 2.34, 1 at 2.54, 1 at 2.56", "Si": "2 at 2.20"}}], "structure": {"elements, in order": "Si64Co65", "positions": [[2.8754, 0.6995, 1.5102], [18.2498, 1.5671, 2.902], [10.2471, -5.9044, 0.5488], [8.087, -0.6774, 3.6922], [7.2534, -3.6949, 1.4914], [13.8306, 5.8844, 2.8631], [5.8717, -1.5121, 0.6783], [8.0819, 3.7118, 3.6798], [7.238, 0.6826, 1.5275], [5.0738, 1.5076, 2.8701], [5.8813, 2.8905, 0.6949], [16.8362, -5.061, 8.0446], [7.2747, 0.7032, 5.8846], [22.6531, 1.5096, 7.2643], [14.7011, -5.8634, 5.0327], [16.8384, -0.668, 3.6844], [7.2557, 5.0866, 1.5182], [13.8221, -2.8704, 2.8706], [14.6632, -1.4827, 0.6891], [12.4564, -0.6876, 3.6933], [11.7252, -3.6271, 1.4094], [9.4387, -2.8663, 2.8489], [10.2716, -1.5162, 0.6745], [12.4584, -0.686, 8.0687], [11.5917, -3.7033, 5.8623], [18.1952, 5.9699, 7.299], [10.2702, -1.4637, 5.0704], [12.4685, 3.6933, 3.6812], [11.6369, 0.6957, 1.4971], [9.454, 1.517, 2.8789], [10.2703, 2.8868, 0.7071], [12.4725, 3.6957, 8.0522], [11.6419, 0.6867, 5.8736], [9.4491, 1.509, 7.2368], [10.2736, 2.8785, 5.0436], [12.4935, 8.0609, 3.6575], [11.6359, 5.0759, 1.5012], [9.4511, 5.9066, 2.8729], [10.2728, 7.2844, 0.6946], [21.2373, -0.7014, 8.0844], [11.6469, 5.0382, 5.8573], [18.2182, -2.8706, 7.213], [19.0333, -1.5239, 5.0508], [16.8034, -0.74, 8.1086], [16.0165, -3.6864, 5.8683], [13.81, -2.88, 7.2433], [14.6361, -1.5096, 5.0577], [16.777, 3.7474, 3.7014], [16.03, 0.7061, 1.5159], [13.8302, 1.5113, 2.8668], [14.6545, 2.8859, 0.6772], [16.8109, 3.7222, 8.1079], [15.9885, 0.6773, 5.8688], [13.8097, 1.4974, 7.2458], [14.6662, 2.8739, 5.0739], [16.8425, 8.1075, 8.0952], [15.9992, 5.0898, 5.9109], [13.855, 5.8795, 7.257], [14.6808, 7.2435, 5.0579], [21.2369, 3.7223, 8.0897], [20.652, 0.4217, 5.8709], [17.9523, 1.3461, 7.4628], [19.3615, 2.2095, 6.0098], [12.3875, -5.0817, 3.6725], [9.4046, -8.1001, 0.6414], [10.3878, -4.8857, 2.4328], [12.5372, -5.9586, 1.5296], [11.661, -7.2651, 3.7947], [5.0216, -3.7392, 0.6408], [5.9416, -0.6542, 2.8221], [8.1109, -1.5521, 1.5438], [7.2125, -2.8176, 3.7229], [5.011, 0.6293, 0.6344], [14.6945, -5.0035, 2.8245], [8.1193, 2.8355, 1.5507], [7.228, 1.5622, 3.7212], [13.8778, -8.1427, 4.993], [14.7081, -5.0019, 7.2019], [16.8976, -5.9232, 5.9136], [15.9914, -7.2009, 8.1321], [13.8153, -3.7295, 0.6185], [14.6934, -0.6295, 2.8254], [16.8897, -1.5298, 1.5543], [15.9708, -2.8167, 3.7395], [9.3552, -3.7102, 0.5453], [10.325, -0.6414, 2.8237], [12.5179, -1.5248, 1.54], [11.5637, -2.8408, 3.7302], [9.3091, -3.5119, 5.1011], [10.3167, -0.611, 7.2206], [12.4951, -1.5586, 5.9173], [11.5933, -2.8121, 8.1368], [9.4004, 0.6089, 0.7128], [10.3208, 3.7534, 2.8258], [12.4986, 2.8262, 1.5302], [11.6, 1.5559, 3.731], [9.4079, 0.6524, 5.0079], [19.0844, -5.0208, 7.1715], [12.5139, 2.8289, 5.9105], [11.6104, 1.5421, 8.0994], [9.3855, 5.0531, 0.6634], [19.0818, -0.618, 2.8367], [3.7391, -1.5503, 1.5398], [11.6028, 5.9331, 3.7325], [18.1663, -3.737, 5.0033], [19.0695, -0.6582, 7.2095], [21.321, -1.6376, 5.9134], [20.3713, -2.8207, 8.0795], [13.7569, -3.7513, 4.9964], [14.682, -0.6481, 7.2047], [16.8797, -1.5409, 5.9269], [15.9538, -2.8335, 8.1066], [13.7766, 0.6538, 0.6228], [14.686, 3.7416, 2.818], [8.1303, -5.9111, 1.5329], [15.9726, 1.5648, 3.7355], [13.7808, 0.641, 5.0102], [14.6954, 3.7416, 7.2141], [16.8901, 2.8099, 6.0099], [15.8962, 1.5308, 8.1625], [13.7999, 5.0108, 5.004], [23.4717, -0.6348, 7.2146], [8.0849, -1.4983, 5.9574], [15.9709, 5.9604, 8.1396], [18.1689, 0.603, 5.0463], [19.056, 3.8656, 7.3149], [12.6488, -5.935, 5.9632], [20.3099, 1.5603, 8.044], [10.0145, -5.4917, 4.4351]]}}}}, "for reference, copper's vacancy, calculated alike": {"migration barrier, eV": {"r²SCAN": 0.81, "PBEsol": 0.82, "RPBE": 0.69}, "activation energy, with its formation, eV": {"r²SCAN": 1.96, "PBEsol": 2.07, "RPBE": 1.68}}, "run_times": ["r²SCAN relaxation of the crystal, and its stresses in each functional, in our DFT code (8 atoms): 57 s on 16 vCPUs (AMD EPYC).", "r²SCAN relaxation in our DFT code, 2 runs (128 to 129 atoms): 10 to 11 s each on one H200.", "r²SCAN single point, with a search for lower electronic states, in our DFT code (128 atoms): 326 s on 16 vCPUs (AMD EPYC).", "PBEsol single point, with a search for lower electronic states, in our DFT code, 3 runs (128 to 129 atoms): 13 to 19 s each on one H200.", "RPBE single point, with a search for lower electronic states, in our DFT code, 3 runs (128 to 129 atoms): 16 to 24 s each on one H200.", "r²SCAN vibrations in our DFT code, 4 runs (128 to 129 atoms): 15 to 4,780 s each on one H200.", "search for forms and paths on a learned potential (129 atoms): 3,075 s on 16 vCPUs (AMD EPYC).", "r²SCAN single points on proposed structures in our DFT code (129 atoms): 685 s on 16 vCPUs (AMD EPYC).", "r²SCAN relaxation in our DFT code (129 atoms): 402 s on 16 vCPUs (AMD EPYC).", "r²SCAN climbing-image elastic band in our DFT code (129 atoms): 106 s on one H200.", "r²SCAN single point, with a search for lower electronic states, in our DFT code, 2 runs (129 atoms): 31 to 34 s each on one H200."]}